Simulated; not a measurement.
{"formula": "Sc6Co5Al7", "space_group": "P6_3/mcm", "property": "magnetic ground state among collinear orders", "method": {"name": "r²SCAN", "program": "dft", "known_error": "On metals of V to Ni other than oxides and halides in our tests, it told rightly whether a magnet has a net moment or is an antiferromagnet in 82 of 96, made strong magnets' net moments 14% too large on average, and gave moments to 13 of 22 that have no magnetic order. Its competing phases and elements may have used any of our builds. Put on one zero, their energies agreed within 0.13 meV per atom in nine of ten, but about one magnetic run in fifty ended in another state."}, "notes": ["The moments are spins alone, and a site's is that within a sphere whose radius is about 0.4 of its atom's shortest bond.", "A label such as Co1 counts that element's sites, in the structure's order.", "Moments that are too large can reverse the polarisation's sign, as they do in iron.", "In our tests r²SCAN made most magnetic metals' net moments too large, a few by over half. A weak moment can be several times too large, and even a large one may not be real."], "caution": "Some of these results are doubtful; see the notes after them.", "structure": {"cell": {"a": 8.919, "c": 8.13}, "sites": [["Sc", "12k", 0.3268, 0, 0.0581], ["Co", "4d", "1/3", "2/3", 0], ["Co", "6g", 0.8353, 0, 0.25], ["Al", "2b", 0, 0, 0], ["Al", "12j", 0.1688, 0.6766, 0.25]], "relaxed_in": "r²SCAN", "starting_structure": "a guess, made by putting other elements into another crystal's structure, and relaxing or resizing it with learned potentials"}, "values": {"magnetic_order": "ferrimagnetic", "kind_of_order_is_decided_in_this_method": false, "net_moment_μB_per_formula_unit": 0.73, "magnetisation_T": 0.03, "site_moments_μB": {"Sc": -0.08, "Co1": -0.57, "Co2": 0.89}, "spin_polarisation_at_fermi_level_percent": -9, "list_of_orders": [{"order": "the ground state's order (spins opposed in none of the Co2–Co2 pairs at 2.54 Å, none at 4.32 Å, all of the Co1–Co2 pairs at 4.44 Å and none of the Co2–Co2 pairs at 6.83 Å)", "energy_meV_per_magnetic_atom": 0}, {"order": "spins opposed in none of the Co2–Co2 pairs at 2.54 Å, all at 4.32 Å and none at 6.83 Å (0.8 μB on only 3/5 of the Co)", "energy_meV_per_magnetic_atom": 2.3}, {"order": "spins opposed in 1/3 of the Co2–Co2 pairs at 2.54 Å, 2/3 at 4.32 Å, 2/3 of the Co1–Co2 pairs at 4.44 Å and 1/3 of the Co2–Co2 pairs at 6.83 Å (0.3 to 0.9 μB on Co)", "energy_meV_per_magnetic_atom": 3.8}]}, "ground_state": {"method": "r²SCAN", "program": "dft", "energy_above_hull_meV_per_atom": 0}, "notes_on_the_results": {"notes": ["By their coarse meshes of k-points, the list's energies can be several meV off.", "The polarisation is averaged over about 0.1 eV, and is negative since it favours the minority spin.", "The magnetic order is undecided, since the lowest states are too close to rank with confidence. One of them has opposed spins and no net moment, and the values are for another. Spins are parallel out to 4.32 Å, and opposed in all of the Co1–Co2 pairs at 4.44 Å and in none of the Co2–Co2 pairs at 5.02 Å. DFT often gives a metal weak moments that the real one lacks, so this one's may not be real.", "This is the lowest state found from 51 collinear starts. The list's distances and energies, per Co, are from rougher runs with fewer k-points, on the structure relaxed from parallel spins. Some spins of a parallel start turned over by themselves, so there is no relaxed parallel state to compare with. The list leaves out further states, from +3.9 up."]}}